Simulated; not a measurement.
{"series": "Adsorption of Ta(NtBu)(NEt2)3 on hydroxylated crystalline oxides", "what_changes": "the oxide", "about": "These values are gathered from the members' own records, and the series may have further members that aren't given here. A pair of members is compared in the methods that have both. The methods disagree on it if two put it in opposite orders, each by more than any stated margin, and it's otherwise too close to tell if one is within that margin. Signs are counted likewise. A percentage is null where the mean size is within the margin. Agreement between methods doesn't show that they're right.", "quantities": [{"quantity": "adsorption energy, in eV", "methods_and_checks": ["Plane-wave PAW DFT, with one adsorbate in a periodic slab's cell. A learned potential proposed the poses, r²SCAN+rVV10 relaxed the best, and the other functionals took its lowest structure, which they relaxed again on metals and left as it was elsewhere, so another form may be lower in them. Each value is for the lowest structure found in which the adsorbate stays whole, counted from the clean slab and the free adsorbate, and is negative for binding. A member that reacted in every start, or in effect in its lowest structure, is missing. Reactions weren't searched for and no barrier was calculated, so a member with no remark on a lower product may be only metastable too. Members can also differ in their cell, as each one's coverage shows, and unlike surfaces in their slab's thickness and in how fully they're ended."], "members": [{"member": "hydroxylated α-Al₂O₃(0001), with 15.3 bridging OH per nm²", "note": "0.7 per nm²; no bond to the surface; its class is unchecked against measurements", "r²SCAN+rVV10": -1.25, "rev-vdW-DF2": -1.05, "RPBE-D3": -1.32, "HSE06-D3": -1.41, "ωB97M-V": -1.38}, {"member": "hydroxylated anatase TiO₂(001), with 4.7 terminal OH per nm²", "note": "0.4 per nm²; hydrogen-bonded; the search also met a lower product of a reaction, at -2.04 eV in r²SCAN+rVV10; its class is unchecked against measurements", "r²SCAN+rVV10": -1.41, "rev-vdW-DF2": -1.15, "RPBE-D3": -1.48, "HSE06-D3": -1.52, "ωB97M-V": -1.39}, {"member": "hydroxylated wurtzite ZnO(0001), with 5.6 bridging OH per nm²", "note": "0.7 per nm²; Ta bonded to the surface's O at 2.19 Å, with 1 Ta–N bond much stretched, with 3 Zn–O bonds of the slab opened; its class is unchecked against measurements; its own record has a doubt", "r²SCAN+rVV10": -2.35, "rev-vdW-DF2": -1.76, "RPBE-D3": -2.38, "HSE06-D3": -2.34, "ωB97M-V": -2.44}, {"member": "hydroxylated β-Ga₂O₃(010), with 5.8 terminal OH and 5.8 bridging OH per nm²", "note": "0.5 per nm²; Ta bonded to the surface's O at 2.44 Å, hydrogen-bonded; counted from a metastable form of the clean slab; the search also met a lower product of a reaction, at -2.12 eV in r²SCAN+rVV10; its class is unchecked against measurements", "r²SCAN+rVV10": -1.45, "rev-vdW-DF2": -0.98, "RPBE-D3": -1.09, "HSE06-D3": -1.3, "ωB97M-V": -1.47}, {"member": "hydroxylated bixbyite Y₂O₃(111), with 3.1 bridging OH per nm²", "note": "0.5 per nm²; H partly bonded to the surface's Y at 2.72 Å, hydrogen-bonded; its class is unchecked against measurements", "r²SCAN+rVV10": -1.49, "rev-vdW-DF2": -1.18, "RPBE-D3": -1.48, "HSE06-D3": -1.83, "ωB97M-V": -1.56}, {"member": "hydroxylated monoclinic ZrO₂(-111), with 4.5 bridging OH per nm²", "note": "0.6 per nm²; hydrogen-bonded; its class is unchecked against measurements", "r²SCAN+rVV10": -1.51, "rev-vdW-DF2": -1.17, "RPBE-D3": -1.53, "HSE06-D3": -1.85, "ωB97M-V": -1.67}, {"member": "hydroxylated bixbyite In₂O₃(111), with 3.4 bridging OH per nm²", "note": "0.6 per nm²; hydrogen-bonded; its class is unchecked against measurements", "r²SCAN+rVV10": -1.58, "rev-vdW-DF2": -1.21, "RPBE-D3": -1.35, "HSE06-D3": -1.69, "ωB97M-V": -1.6}, {"member": "hydroxylated rutile SnO₂(110), with 4.7 terminal OH and 4.7 bridging OH per nm²", "note": "0.6 per nm²; hydrogen-bonded; the search also met a lower product of a reaction, at -2.00 eV in r²SCAN+rVV10; its class is unchecked against measurements; its own record has a doubt", "r²SCAN+rVV10": -1.17, "rev-vdW-DF2": -0.98, "RPBE-D3": -1.09, "HSE06-D3": -1.22}, {"member": "hydroxylated monoclinic HfO₂(-111), with 2.3 terminal OH and 2.3 bridging OH per nm²", "note": "0.6 per nm²; H partly bonded to the surface's Hf at 2.61 Å, hydrogen-bonded; the search also met a lower product of a reaction, at -1.85 eV in r²SCAN+rVV10; its class is unchecked against measurements", "r²SCAN+rVV10": -1.57, "rev-vdW-DF2": -1.18, "RPBE-D3": -1.43, "HSE06-D3": -1.81, "ωB97M-V": -1.69}], "agreement": {"margin": 0.05, "all methods": {"on_each_member's_sign": {"agree": 9, "disagree": 0}, "on_each_pair's_order": {"agree": 20, "disagree": 6, "too_close_to_tell": 10}}, "rev-vdW-DF2 against r²SCAN+rVV10": {"on_each_member's_sign": {"agree": 9, "disagree": 0}, "on_each_pair's_order": {"agree": 23, "disagree": 1, "too_close_to_tell": 12}, "mean_difference": 0.347, "mean_absolute_difference_as_percent_of_the_mean_size": 22.6, "mean_absolute_difference_in_changes_between_members_as_percent_of_their_mean_size": 44.8}, "RPBE-D3 against r²SCAN+rVV10": {"on_each_member's_sign": {"agree": 9, "disagree": 0}, "on_each_pair's_order": {"agree": 21, "disagree": 5, "too_close_to_tell": 10}, "mean_difference": 0.07, "mean_absolute_difference_as_percent_of_the_mean_size": 7.3, "mean_absolute_difference_in_changes_between_members_as_percent_of_their_mean_size": 50.2}, "HSE06-D3 against r²SCAN+rVV10": {"on_each_member's_sign": {"agree": 9, "disagree": 0}, "on_each_pair's_order": {"agree": 27, "disagree": 3, "too_close_to_tell": 6}, "mean_difference": -0.132, "mean_absolute_difference_as_percent_of_the_mean_size": 11.0, "mean_absolute_difference_in_changes_between_members_as_percent_of_their_mean_size": 56.5}, "ωB97M-V against r²SCAN+rVV10": {"on_each_member's_sign": {"agree": 8, "disagree": 0}, "on_each_pair's_order": {"agree": 20, "disagree": 1, "too_close_to_tell": 7}, "mean_difference": -0.0737, "mean_absolute_difference_as_percent_of_the_mean_size": 5.0, "mean_absolute_difference_in_changes_between_members_as_percent_of_their_mean_size": 23.9}}}]}